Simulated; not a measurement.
{"material": "R-3m KPrS₂(10-14) on Pnma LaYO₃(001)", "family": "junctions of semiconductors and insulators", "design": {"substrate": "LaYO3", "film": "KPrS2", "fit": 1}, "method": "One abrupt interface between two stoichiometric slabs in vacuum, at 0 K, with the film strained to the substrate. Indices are on the axes of each space group's standard setting. Each crystal was relaxed beforehand in r²SCAN+rVV10 in VASP. The learned potential PET-MAD ranked its faces and endings, and with D3 chose the arrangement, and but for magnetic metals and some other magnets set the film's thinning and inner displacements and each slab's far face, which DFT holds as they are. r²SCAN+rVV10 in our DFT code (PAW, 480 eV, dipole correction) relaxed up to 6 Å on each side of the interface, and the same atoms of each slab alone, for up to three pairs of endings. The values are those of the pair with the highest work of separation less the cost of its two cuts, which is the potential's less what the bare slabs gain in DFT. Band edges are those of the unstrained bulk crystals in HSE06, plus any spin–orbit shift from r²SCAN in VASP, lined up by the atoms' potentials in each slab's middle, and followed to the interface along any field there.", "check_against_measurements": {"summary": "The valence offsets were compared with published measurements on 103 pairs, whatever face was measured, and the conduction offsets on 40, many of them derived from measured gaps. They were 0.91 and 0.93 eV off (root mean square). Half of the valence offsets were within 0.38 eV, but 19 missed by over 1 eV, and the worst by 3.9 eV. Sorted afterwards, those with a face that is said to be made neutral by a partly filled plane, or with a warning of a field, did no better than predicting no change, and those with a gap of over 6 eV were about 1.2 eV off. The work and the dipole are unchecked. About a fifth of the library was added after this comparison: most of its magnets, ordered alloys and semimetals, every crystal of over 24 atoms, and those with Pr, Nd or a noble gas.", "properties": {"valence offset": {"bar": "missed, with a mean error in a change of 0.92 eV, against a bar of 0.35 and 1.76 for predicting no change", "least_change_taken_as_resolved": "0.95 eV"}, "conduction offset": {"bar": "missed, with a mean error in a change of 0.70 eV, against a bar of 0.35 and 1.42 for predicting no change", "least_change_taken_as_resolved": "0.95 eV"}}}, "warnings": ["The 4f electrons of Pr are held in the core, as for a trivalent atom, by pslibrary's PAW files with an added f projector that was set by agreement with VASP.", "In real KPrS₂, 4f levels can lie inside this gap, which may then be narrower, and neither code has them.", "Nothing tests how far the two crystals would react in time, or whether this interface could be grown. Other faces, endings or oxygen contents can give very different values."], "caution": "Some of these results are doubtful; see the notes after them.", "substrate": {"formula": "LaYO3", "space_group": "Pnma", "lattice_lengths_A": [6.075, 8.487, 5.868], "face": "(001)", "cells_in_the_ending": 1, "outer_planes_before_relaxing": "O₂, O at 0.4 Å, La₂Y₂ at 1.1 Å, O at 1.9 Å", "on_the_relaxed_bare_face": "each element's outermost atom lies at a depth of 0.0 Å for O, 0.5 Å for La and 0.8 Å for Y", "hse06_gap_eV": 6.36, "r2scan_rvv10_gap_without_spin_orbit_coupling_eV": 4.99, "spin_orbit_coupling_included": true, "bare_ionisation_energy_eV": 6.22, "bare_electron_affinity_eV": -0.14}, "film": {"formula": "KPrS2", "space_group": "R-3m", "lattice_lengths_A": [4.207, 4.207, 21.896], "face": "(10-14)", "cells_in_the_ending": 1, "outer_planes_before_relaxing": "KPrS, S at 0.3 Å", "on_the_relaxed_bare_face": "each element's outermost atom lies at a depth of 0.0 Å for S, 0.0 Å for K and 0.4 Å for Pr", "note": "The lattice lengths are the unstrained crystal's, and the bare levels the strained film's.", "hse06_gap_eV": 3.08, "r2scan_rvv10_gap_without_spin_orbit_coupling_eV": 2.54, "spin_orbit_coupling_included": true, "bare_ionisation_energy_eV": 5.24, "bare_electron_affinity_eV": 2.17}, "fit": "3 cells of KPrS₂(10-14) on 2 of LaYO₃(001), with [20-2-1] along [010], in 103.1 Å² and 212 atoms; the film is strained by −3.2% and −3.7% in the plane and +1.8% along its normal", "values": {"valence_offset_eV": 0.6, "conduction_offset_eV": -2.68, "work_of_separation_J_per_m2": 0.81, "shortest_distance_across_A": 2.27, "interface_dipole_eV": -0.37, "alignment": "straddling (type I), with the lower conduction edge in KPrS₂ and the higher valence edge in KPrS₂"}, "standard_errors": {}, "definitions": {"valence_offset_eV": "The film's valence edge less the substrate's.", "conduction_offset_eV": "The film's conduction edge less the substrate's.", "work_of_separation_J_per_m2": "The energy to part the interface into two relaxed slabs, with the film still strained.", "shortest_distance_across_A": "The shortest distance between an atom of the substrate and one of the film.", "interface_dipole_eV": "How far joining raises the film's levels against the substrate's, from where a common vacuum level puts them."}, "search": ["the learned potential PET-MAD, with D3's dispersion, relaxed 32 placings, and has a work of separation of 0.87 J/m² for this one", "LaYO₃ ends, before relaxing and in one cell of its face, in O₂, O at 0.4 Å, La₂Y₂ at 1.1 Å, O at 1.9 Å", "KPrS₂ ends, before relaxing and in one cell of its face, in KPrS, S at 0.3 Å", "the potential has no spin, and was given La in place of Pr"], "other_endings": [], "bonding": "shortest distance across 2.27 Å (Pr–O, the film's atom first); contacts within 1.17 times their covalent radii and 0.7 Å of both atoms' shortest: Pr–O 1.9 per nm² at 2.27–2.32 Å, K–O 1.9 per nm² at 2.73–2.74 Å, S–La 3.9 per nm² at 3.04–3.64 Å, S–Y 1.0 per nm² at 3.27 Å, K–Y 1.0 per nm² at 3.91 Å, Pr–Y 1.0 per nm² at 4.14 Å", "structure": {"cell_A": [[0.0, 8.487, 0.0], [-12.149, 0.0, 0.0], [0.0, 0.0, 51.2]], "symbols": "O O O La Y Y La O O O O O O La Y Y La O O O O O O La Y Y La O O O O O O La Y Y La O O O O O O La Y Y La O O O O O O La Y Y La O O O O O O La Y Y La O O O O O O La Y Y La O O O O O O La Y Y La O O O O O O La Y Y La O O O O O O La Y Y La O O O O O O La Y Y La O O O O O O La Y Y La O O O O O O La Y Y La O O O S K Pr S S K Pr S S K Pr S S K Pr S S K Pr S S K Pr S S K Pr S S K Pr S S K Pr S S K Pr S S K Pr S S K Pr S S K Pr S S K Pr S S K Pr S S K Pr S S K Pr S S K Pr S", "substrate_atoms": 140, "positions_from_the_learned_potential_A": [[-3.81, 4.06, 6.85], [-3.81, 0.18, 6.85], [-5.52, 6.37, 7.26], [-2.82, 2.12, 7.55], [-5.85, 8.47, 7.71], [-5.85, 4.27, 7.71], [-3.13, 6.37, 7.37], [-0.42, 2.12, 7.85], [-1.77, 4.89, 8.75], [-1.77, 7.84, 8.74], [-5.06, 4.53, 9.67], [-5.06, 8.21, 9.67], [-3.35, 2.12, 9.79], [-0.33, 6.36, 10.43], [-3.0, 8.47, 10.52], [-3.0, 4.26, 10.52], [-5.71, 2.12, 10.7], [-2.68, 6.37, 11.31], [-1.18, 3.66, 11.68], [-1.18, 0.59, 11.68], [-4.22, 3.66, 12.36], [-4.22, 0.59, 12.36], [-5.71, 6.37, 12.73], [-2.74, 2.12, 13.4], [-6.07, 0.0, 13.49], [-6.07, 4.24, 13.49], [-3.34, 6.37, 13.58], [-0.36, 2.12, 14.25], [-1.86, 4.83, 14.62], [-1.86, 7.9, 14.62], [-4.9, 4.83, 15.3], [-4.9, 7.9, 15.3], [-3.4, 2.12, 15.66], [-0.3, 6.37, 16.33], [-3.04, 0.0, 16.42], [-3.04, 4.24, 16.42], [-5.77, 2.12, 16.52], [-2.67, 6.37, 17.19], [-1.18, 3.66, 17.55], [-1.18, 0.59, 17.55], [-4.22, 3.66, 18.23], [-4.22, 0.59, 18.23], [-5.71, 6.37, 18.59], [-2.74, 2.12, 19.26], [-6.07, 0.0, 19.36], [-6.07, 4.24, 19.36], [-3.34, 6.37, 19.45], [-0.36, 2.12, 20.12], [-1.86, 4.83, 20.48], [-1.86, 7.9, 20.48], [-4.81, 4.87, 21.1], [-4.82, 7.85, 21.12], [-3.39, 2.1, 21.63], [-0.31, 6.37, 22.15], [-3.04, 8.46, 22.35], [-3.04, 4.25, 22.33], [-5.77, 2.12, 22.45], [-2.76, 6.35, 23.14], [-0.88, 4.13, 23.01], [-0.89, 0.12, 23.05], [-4.28, 3.56, 24.13], [-4.15, 0.39, 24.39], [-5.54, 6.33, 25.24], [-3.0, 2.15, 25.56], [-6.32, 8.42, 25.12], [-6.25, 4.24, 25.09], [-3.16, 6.44, 25.41], [-0.86, 2.13, 24.84], [-2.13, 4.46, 26.06], [-1.79, 8.22, 26.34], [-9.89, 4.06, 6.85], [-9.89, 0.18, 6.85], [-11.6, 6.37, 7.26], [-8.89, 2.12, 7.55], [-11.93, 8.47, 7.71], [-11.92, 4.27, 7.71], [-9.21, 6.37, 7.37], [-6.49, 2.12, 7.85], [-7.84, 4.89, 8.75], [-7.84, 7.84, 8.74], [-11.13, 4.53, 9.67], [-11.14, 8.21, 9.67], [-9.43, 2.12, 9.79], [-6.4, 6.36, 10.43], [-9.08, 8.47, 10.52], [-9.08, 4.26, 10.52], [-11.79, 2.12, 10.7], [-8.76, 6.37, 11.31], [-7.25, 3.66, 11.68], [-7.25, 0.59, 11.68], [-10.29, 3.66, 12.36], [-10.29, 0.59, 12.36], [-11.79, 6.37, 12.73], [-8.81, 2.12, 13.4], [0.0, 0.0, 13.49], [0.0, 4.24, 13.49], [-9.41, 6.37, 13.58], [-6.44, 2.12, 14.25], [-7.93, 4.83, 14.62], [-7.93, 7.9, 14.62], [-10.97, 4.83, 15.3], [-10.97, 7.9, 15.3], [-9.48, 2.12, 15.66], [-6.38, 6.37, 16.33], [-9.11, 0.0, 16.42], [-9.11, 4.24, 16.42], [-11.85, 2.12, 16.52], [-8.75, 6.37, 17.19], [-7.25, 3.66, 17.55], [-7.25, 0.59, 17.55], [-10.29, 3.66, 18.23], [-10.29, 0.59, 18.23], [-11.79, 6.37, 18.59], [-8.81, 2.12, 19.26], [0.0, 0.0, 19.36], [0.0, 4.24, 19.36], [-9.41, 6.37, 19.45], [-6.44, 2.12, 20.12], [-7.93, 4.83, 20.48], [-7.93, 7.9, 20.48], [-10.85, 4.89, 21.07], [-10.86, 7.85, 21.08], [-9.45, 2.13, 21.57], [-6.43, 6.35, 22.06], [-9.12, 0.01, 22.31], [-9.13, 4.23, 22.28], [-11.89, 2.12, 22.4], [-8.78, 6.36, 23.1], [-7.01, 4.07, 23.1], [-6.97, 0.12, 23.11], [-10.27, 3.77, 24.22], [-10.28, 0.74, 24.08], [-11.78, 6.38, 24.68], [-9.0, 2.2, 25.51], [-0.03, 0.09, 25.04], [-0.21, 4.22, 25.04], [-9.43, 6.17, 25.27], [-6.66, 2.07, 25.16], [-8.23, 4.42, 26.09], [-8.38, 8.15, 26.19], [-9.15, 4.89, 44.35], [-7.12, 2.59, 44.3], [-7.13, 6.74, 44.06], [-5.1, 0.27, 43.99], [-7.13, 6.87, 41.23], [-9.15, 4.6, 41.1], [-9.15, 0.39, 41.1], [-7.13, 2.35, 40.91], [-9.15, 0.44, 38.17], [-7.13, 6.64, 37.98], [-7.13, 2.4, 37.98], [-5.1, 4.36, 37.79], [-7.13, 2.39, 35.08], [-9.15, 0.11, 34.89], [-9.15, 4.35, 34.89], [-7.13, 6.31, 34.7], [-9.18, 4.39, 31.94], [-7.18, 2.13, 31.82], [-7.16, 6.37, 31.82], [-5.09, 8.38, 31.8], [-7.02, 6.44, 28.98], [-5.13, 4.16, 28.84], [-5.12, 0.01, 29.06], [-7.09, 1.86, 28.54], [-1.05, 4.89, 44.35], [-11.17, 2.59, 44.3], [-11.18, 6.74, 44.06], [-9.15, 0.27, 43.99], [-11.18, 6.87, 41.23], [-1.05, 4.6, 41.1], [-1.05, 0.39, 41.1], [-11.18, 2.35, 40.91], [-1.05, 0.44, 38.17], [-11.18, 6.64, 37.98], [-11.18, 2.4, 37.98], [-9.15, 4.36, 37.79], [-11.18, 2.39, 35.08], [-1.05, 0.11, 34.89], [-1.05, 4.35, 34.89], [-11.18, 6.31, 34.7], [-1.02, 4.4, 31.92], [-11.17, 2.1, 31.83], [-11.17, 6.38, 31.67], [-9.18, 8.34, 31.49], [-11.13, 6.37, 28.51], [-9.05, 4.14, 28.69], [-9.03, 8.34, 28.44], [-11.13, 1.76, 27.57], [-5.1, 4.89, 44.35], [-3.07, 2.59, 44.3], [-3.08, 6.74, 44.06], [-1.05, 0.27, 43.99], [-3.08, 6.87, 41.23], [-5.1, 4.6, 41.1], [-5.1, 0.39, 41.1], [-3.08, 2.35, 40.91], [-5.1, 0.44, 38.17], [-3.08, 6.64, 37.98], [-3.08, 2.4, 37.98], [-1.05, 4.36, 37.79], [-3.08, 2.39, 35.08], [-5.1, 0.11, 34.89], [-5.1, 4.35, 34.89], [-3.08, 6.31, 34.7], [-5.1, 4.4, 31.98], [-3.03, 2.14, 31.83], [-3.04, 6.35, 31.8], [-1.03, 8.33, 31.5], [-3.18, 6.46, 28.87], [-1.11, 4.15, 28.6], [-1.11, 8.37, 28.48], [-3.13, 1.91, 28.56]], "relaxed_positions_A": [[-3.81, 4.06, 6.85], [-3.81, 0.18, 6.85], [-5.52, 6.37, 7.26], [-2.82, 2.12, 7.55], [-5.85, 8.47, 7.71], [-5.85, 4.27, 7.71], [-3.13, 6.37, 7.37], [-0.42, 2.12, 7.85], [-1.77, 4.89, 8.75], [-1.77, 7.84, 8.74], [-5.06, 4.53, 9.67], [-5.06, 8.21, 9.67], [-3.35, 2.12, 9.79], [-0.33, 6.36, 10.43], [-3.0, 8.47, 10.52], [-3.0, 4.26, 10.52], [-5.71, 2.12, 10.7], [-2.68, 6.37, 11.31], [-1.18, 3.66, 11.68], [-1.18, 0.59, 11.68], [-4.22, 3.66, 12.36], [-4.22, 0.59, 12.36], [-5.71, 6.37, 12.73], [-2.74, 2.12, 13.4], [-6.07, 0.0, 13.49], [-6.07, 4.24, 13.49], [-3.34, 6.37, 13.58], [-0.36, 2.12, 14.25], [-1.86, 4.83, 14.62], [-1.86, 7.9, 14.62], [-4.9, 4.83, 15.3], [-4.9, 7.9, 15.3], [-3.4, 2.12, 15.66], [-0.3, 6.37, 16.33], [-3.04, 0.0, 16.42], [-3.04, 4.24, 16.42], [-5.77, 2.12, 16.52], [-2.67, 6.37, 17.19], [-1.18, 3.66, 17.55], [-1.18, 0.59, 17.55], [-4.22, 3.66, 18.23], [-4.22, 0.59, 18.23], [-5.71, 6.37, 18.59], [-2.74, 2.12, 19.26], [-6.07, 0.0, 19.36], [-6.07, 4.24, 19.36], [-3.34, 6.37, 19.45], [-0.36, 2.12, 20.12], [-1.86, 4.83, 20.48], [-1.86, 7.9, 20.48], [-4.82, 4.85, 21.12], [-4.82, 7.87, 21.13], [-3.38, 2.1, 21.64], [-0.32, 6.37, 22.14], [-3.04, 8.46, 22.35], [-3.04, 4.24, 22.33], [-5.78, 2.11, 22.46], [-2.76, 6.35, 23.14], [-0.9, 4.11, 23.02], [-0.91, 0.12, 23.07], [-4.29, 3.56, 24.14], [-4.16, 0.39, 24.39], [-5.58, 6.33, 25.11], [-2.97, 2.14, 25.56], [-6.32, 8.42, 25.15], [-6.25, 4.22, 25.1], [-3.18, 6.44, 25.39], [-0.82, 2.13, 24.88], [-2.14, 4.46, 26.05], [-1.81, 8.21, 26.33], [-9.89, 4.06, 6.85], [-9.89, 0.18, 6.85], [-11.6, 6.37, 7.26], [-8.89, 2.12, 7.55], [-11.93, 8.47, 7.71], [-11.92, 4.27, 7.71], [-9.21, 6.37, 7.37], [-6.49, 2.12, 7.85], [-7.84, 4.89, 8.75], [-7.84, 7.84, 8.74], [-11.13, 4.53, 9.67], [-11.14, 8.21, 9.67], [-9.43, 2.12, 9.79], [-6.4, 6.36, 10.43], [-9.08, 8.47, 10.52], [-9.08, 4.26, 10.52], [-11.79, 2.12, 10.7], [-8.76, 6.37, 11.31], [-7.25, 3.66, 11.68], [-7.25, 0.59, 11.68], [-10.29, 3.66, 12.36], [-10.29, 0.59, 12.36], [-11.79, 6.37, 12.73], [-8.81, 2.12, 13.4], [0.0, 0.0, 13.49], [0.0, 4.24, 13.49], [-9.41, 6.37, 13.58], [-6.44, 2.12, 14.25], [-7.93, 4.83, 14.62], [-7.93, 7.9, 14.62], [-10.97, 4.83, 15.3], [-10.97, 7.9, 15.3], [-9.48, 2.12, 15.66], [-6.38, 6.37, 16.33], [-9.11, 0.0, 16.42], [-9.11, 4.24, 16.42], [-11.85, 2.12, 16.52], [-8.75, 6.37, 17.19], [-7.25, 3.66, 17.55], [-7.25, 0.59, 17.55], [-10.29, 3.66, 18.23], [-10.29, 0.59, 18.23], [-11.79, 6.37, 18.59], [-8.81, 2.12, 19.26], [0.0, 0.0, 19.36], [0.0, 4.24, 19.36], [-9.41, 6.37, 19.45], [-6.44, 2.12, 20.12], [-7.93, 4.83, 20.48], [-7.93, 7.9, 20.48], [-10.86, 4.87, 21.07], [-10.87, 7.88, 21.09], [-9.43, 2.13, 21.59], [-6.41, 6.36, 22.09], [-9.11, 0.01, 22.3], [-9.12, 4.23, 22.27], [-11.88, 2.11, 22.4], [-8.8, 6.36, 23.08], [-7.02, 4.07, 23.13], [-6.98, 0.11, 23.15], [-10.29, 3.77, 24.21], [-10.29, 0.72, 24.08], [-11.78, 6.38, 24.69], [-9.02, 2.19, 25.48], [-0.03, 0.08, 25.04], [-0.22, 4.23, 25.02], [-9.42, 6.17, 25.24], [-6.69, 2.07, 25.14], [-8.24, 4.41, 26.08], [-8.39, 8.15, 26.21], [-9.14, 5.0, 44.31], [-7.11, 2.7, 44.26], [-7.11, 6.85, 44.01], [-5.09, 0.38, 43.95], [-7.11, 6.98, 41.19], [-9.14, 4.71, 41.06], [-9.14, 0.5, 41.05], [-7.11, 2.46, 40.86], [-9.14, 0.55, 38.12], [-7.11, 6.75, 37.93], [-7.11, 2.51, 37.93], [-5.09, 4.47, 37.74], [-7.11, 2.5, 35.03], [-9.14, 0.22, 34.84], [-9.14, 4.46, 34.84], [-7.11, 6.42, 34.65], [-9.16, 4.44, 31.94], [-7.16, 2.17, 31.81], [-7.16, 6.4, 31.79], [-5.08, 8.39, 31.8], [-6.99, 6.44, 28.96], [-5.1, 4.15, 28.84], [-5.1, 0.01, 29.1], [-7.07, 1.84, 28.53], [-1.04, 5.0, 44.31], [-11.16, 2.7, 44.26], [-11.16, 6.85, 44.01], [-9.14, 0.38, 43.95], [-11.16, 6.98, 41.19], [-1.04, 4.71, 41.06], [-1.04, 0.5, 41.05], [-11.16, 2.46, 40.86], [-1.04, 0.55, 38.12], [-11.16, 6.75, 37.93], [-11.16, 2.51, 37.93], [-9.14, 4.47, 37.74], [-11.16, 2.5, 35.03], [-1.04, 0.22, 34.84], [-1.04, 4.46, 34.84], [-11.16, 6.42, 34.65], [-1.01, 4.45, 31.92], [-11.16, 2.15, 31.76], [-11.16, 6.44, 31.65], [-9.15, 8.37, 31.5], [-11.13, 6.41, 28.64], [-9.04, 4.13, 28.68], [-9.0, 8.34, 28.44], [-11.11, 1.71, 27.66], [-5.09, 5.0, 44.31], [-3.06, 2.7, 44.26], [-3.06, 6.85, 44.01], [-1.04, 0.38, 43.95], [-3.06, 6.98, 41.19], [-5.09, 4.71, 41.06], [-5.09, 0.5, 41.05], [-3.06, 2.46, 40.86], [-5.09, 0.55, 38.12], [-3.06, 6.75, 37.93], [-3.06, 2.51, 37.93], [-1.04, 4.47, 37.74], [-3.06, 2.5, 35.03], [-5.09, 0.22, 34.84], [-5.09, 4.46, 34.84], [-3.06, 6.42, 34.65], [-5.09, 4.45, 31.98], [-3.02, 2.18, 31.82], [-3.02, 6.39, 31.78], [-1.04, 8.37, 31.5], [-3.18, 6.46, 28.89], [-1.11, 4.16, 28.58], [-1.12, 8.38, 28.49], [-3.12, 1.89, 28.58]], "largest_force_eV_per_A": 0.025}, "notes_on_the_results": {"warnings": ["The joined cell has rearranged, moving an atom of O in LaYO₃ by 1.2 Å, and another search could end elsewhere."]}, "run_times": ["structure search with the learned potential PET-MAD and D3 (212 atoms): 669 s on 16 vCPUs (AMD EPYC).", "r²SCAN+rVV10 potentials and edges of a bulk crystal in our DFT code, 2 runs (4 to 20 atoms): 5 to 8 s each on 16 vCPUs (AMD EPYC).", "HSE06 band edges of a bulk crystal in our DFT code (20 atoms): 29 s on 60 vCPUs (AMD EPYC).", "HSE06 band edges of a bulk crystal in our DFT code (4 atoms): 12 s on 16 vCPUs (AMD EPYC).", "r²SCAN+rVV10 relaxation of a slab in our DFT code, 3 runs (72 to 212 atoms): 84 to 692 s each on 16 vCPUs (AMD EPYC).", "r²SCAN+rVV10 single point of a slab in our DFT code, 3 runs (72 to 212 atoms): 93 to 293 s each on 16 vCPUs (AMD EPYC)."]}